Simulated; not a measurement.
{"title": "Ordered monolayers of R–COOH (R = phenyl) on bare tetragonal SrTiO₃(001), TiO₂-ended", "method": "Plane-wave PAW DFT in VASP 6.6.1, at 0 K with no vibrations. rev-vdW-DF2 relaxed the structures, and r²SCAN+rVV10, optB88-vdW and BEEF-vdW are single points on those. The three vdW-DFs use VASP's recommended PAW datasets at 500 eV, and r²SCAN+rVV10 harder ones at 600 eV. The single points have real-space projectors, a dipole correction and on a metal a finer mesh of k-points than the relaxations. Smearing is Gaussian, of 0.15 eV on a metal and otherwise 0.03, and energies are extrapolated to none. At each density, rigid molecules with extended chains were packed from random starts, the learned potential PET-MAD-S with D3 relaxed and varied the best of those, and DFT relaxed the lowest few. The free molecule is the lowest of up to four conformers, with its chain extended. A second search on the potential began from the lowest arrangements of the heads and their protons that it had found with ethyl tails.", "known_errors": "This kind of calculation missed our marks against measured monolayers, each of which was compared at its measured density, or else at the one with the lowest energy per molecule. For 33 layers the change of work function was off by 0.5 to 0.6 eV (69 to 87%, by the functional), mostly too negative, which is about as poor as guessing one value. Only 8 of those were measured from a clean face, and there rev-vdW-DF2 was off by 0.4 eV (56%). The tilts of 22 were off by 23° (109%), mostly too large. The thicknesses of 13 were off by 18%, and the densities of 18 by 19%, both mostly too small. The energies are unchecked. A second, harder search of 55 random layers found a packing over 0.1 eV lower for 3 of them, by up to 0.3 eV (16%). It moved their changes of work function, which depend strongly on the packing, by about 0.14 eV (12%) on average, and by up to 1.6 eV. Finer k-points moved 16 layers' energies by at most 0.02 eV (0.3% on average). The layer is a perfect crystal with at most three molecules in its cell, on a flat face. So small a cell can space the heads unevenly, which overstates a layer's crowding. A real layer has disordered chains, domains and pinholes, and may rebuild the face, as thiolates do on Cu, Ag and Au by binding adatoms. The search started from the stated form of the head, with acidic protons free to move, so another form may be lower. No barrier to forming the layer, or to its falling apart, was calculated. The energies leave out the entropy that a gas loses on binding, and any solvent, so they don't by themselves say which density forms. ", "face": {"name": "bare tetragonal SrTiO₃(001), TiO₂-ended", "made": "The slab was cut from the bulk crystal, with 5 planes, of which the lowest 2 are held. Its back is bare and relaxed. It keeps the lattice constants of r²SCAN+rVV10, and was relaxed again in each layer's own cell.", "caveat": "This slab is the plain cut of the crystal's low-temperature form, and leaves out any reconstruction of the real face."}, "molecule": {"formula": "C₇H₆O₂", "smiles": "OC(=O)c1ccccc1", "R": "phenyl"}, "equation": "R–COOH → RCOO* + H*", "notation": "* marks what is on the face, and a negative energy is downhill from the clean face and the gas. The H* is on one of the face's anions. A tilt is from the face's normal, and the thickness runs from the clean face's highest atom to each molecule's highest, both other than H, and is averaged over the cell's molecules. The change of work function is that of the vacuum level over the face, against that under the slab. It leaves out band bending.", "layers": [{"molecules_per_nm²": 4.95, "area_per_molecule_Å²": 20.2, "molecules_in_the_cell": 3, "k_points": "3×2", "energy_of_the_equation_per_molecule_eV": {"rev-vdW-DF2": -2.05, "r²SCAN+rVV10": -2.31, "optB88-vdW": -2.31, "BEEF-vdW": -1.6}, "energy_per_area_in_rev-vdW-DF2_eV_per_nm²": -10.2, "change_of_work_function_eV": {"rev-vdW-DF2": -1.13, "r²SCAN+rVV10": -1.05, "optB88-vdW": -1.13, "BEEF-vdW": -1.05}, "tilt_of_each_tail_degrees": [19, 14, 13], "thickness_Å": 6.8, "each_molecule's_bonds_to_the_face_Å": ["O–Ti 1.97", "O–Ti 1.93", "O–Ti 2.03, O–Ti 2.05"], "packings_relaxed_with_the_potential": 474, "DFT's_other_packings_above_it_eV_per_molecule": [0.09, 0.19]}, {"molecules_per_nm²": 3.3, "area_per_molecule_Å²": 30.3, "molecules_in_the_cell": 1, "k_points": "3×3", "energy_of_the_equation_per_molecule_eV": {"rev-vdW-DF2": -2.45, "r²SCAN+rVV10": -2.74, "optB88-vdW": -2.69, "BEEF-vdW": -2.12}, "energy_per_area_in_rev-vdW-DF2_eV_per_nm²": -8.1, "change_of_work_function_eV": {"rev-vdW-DF2": -1.16, "r²SCAN+rVV10": -1.11, "optB88-vdW": -1.16, "BEEF-vdW": -1.09}, "tilt_of_each_tail_degrees": [39], "thickness_Å": 5.7, "each_molecule's_bonds_to_the_face_Å": ["O–Ti 2.05, O–Ti 2.05"], "packings_relaxed_with_the_potential": 190, "DFT's_other_packings_above_it_eV_per_molecule": [0.01, 0.21]}, {"molecules_per_nm²": 2.2, "area_per_molecule_Å²": 45.4, "molecules_in_the_cell": 2, "k_points": "2×2", "energy_of_the_equation_per_molecule_eV": {"rev-vdW-DF2": -2.44, "r²SCAN+rVV10": -2.73, "optB88-vdW": -2.65, "BEEF-vdW": -2.12}, "energy_per_area_in_rev-vdW-DF2_eV_per_nm²": -5.4, "change_of_work_function_eV": {"rev-vdW-DF2": -1.18, "r²SCAN+rVV10": -1.14, "optB88-vdW": -1.18, "BEEF-vdW": -1.12}, "tilt_of_each_tail_degrees": [25, 25], "thickness_Å": 6.3, "each_molecule's_bonds_to_the_face_Å": ["O–Ti 2.02, O–Ti 2.05", "O–Ti 2.02, O–Ti 2.05"], "packings_relaxed_with_the_potential": 387, "DFT's_other_packings_above_it_eV_per_molecule": [0.04, 0.1]}], "between_the_densities": {"molecules_per_nm²_with_the_lowest_energy_per_molecule": {"rev-vdW-DF2": 3.3, "r²SCAN+rVV10": 3.3, "optB88-vdW": 3.3, "BEEF-vdW": 2.2}, "one_density_is_within_0.05_eV_of_the_lowest_in_every_method": true, "energy_of_each_added_molecule_eV": {"from 2.20 to 3.30 per nm²": {"rev-vdW-DF2": -2.5, "r²SCAN+rVV10": -2.8, "optB88-vdW": -2.8, "BEEF-vdW": -2.1}, "from 3.30 to 4.95 per nm²": {"rev-vdW-DF2": -1.3, "r²SCAN+rVV10": -1.5, "optB88-vdW": -1.6, "BEEF-vdW": -0.6}}, "note": "An added molecule's energy is a small difference between two layers, which magnifies their errors several times."}, "structure_of_one_layer": {"molecules_per_nm²": 4.95, "cell_Å": [[5.502, 0.0, 0.0], [0.0, 11.005, 0.0], [0.0, 0.0, 36.0]], "atoms_Å": ["Ti 2.75 2.67 1.09 held", "Ti 5.50 10.92 1.09 held", "O 1.37 1.44 1.02 held", "O 4.13 4.18 1.00 held", "O 4.11 1.43 1.01 held", "O 1.38 4.19 1.01 held", "Sr 5.50 2.71 2.84 held", "Sr 2.74 10.96 2.84 held", "O 2.76 2.79 2.94 held", "O 5.49 0.02 2.94 held", "Ti 5.47 10.97 4.93", "Ti 2.76 2.70 4.95", "O 4.21 4.07 4.89", "O 1.31 1.46 4.94", "O 1.45 4.21 5.00", "O 4.05 1.33 4.80", "Sr 2.73 10.98 6.78", "Sr 5.51 2.72 6.86", "O -0.18 0.17 6.86", "O 2.94 2.74 6.91", "Ti 2.65 2.63 8.90", "Ti 5.48 10.87 8.80", "O 1.57 1.25 8.64", "O 3.93 4.47 8.99", "O 4.45 1.69 9.14", "O 1.26 4.03 8.67", "Ti 2.75 8.17 1.09 held", "Ti 5.50 5.42 1.09 held", "O 1.37 6.94 1.02 held", "O 4.13 9.68 1.00 held", "O 4.11 6.93 1.01 held", "O 1.38 9.69 1.01 held", "Sr 5.50 8.21 2.84 held", "Sr 2.74 5.46 2.84 held", "O 2.76 8.29 2.94 held", "O 5.49 5.52 2.94 held", "Ti 5.49 5.45 4.94", "Ti 2.74 8.19 4.92", "O 4.17 9.59 4.89", "O 1.30 6.95 4.92", "O 1.41 9.70 4.99", "O 4.06 6.82 4.84", "Sr 2.77 5.45 6.88", "Sr 5.44 8.18 6.77", "O -0.13 5.56 6.93", "O 2.89 8.17 6.86", "Ti 2.60 8.33 8.79", "Ti 5.66 5.45 8.90", "O 1.55 6.81 8.74", "O 3.99 9.87 8.77", "O 4.36 7.27 9.02", "O 1.25 9.55 8.33", "O 0.05 5.69 10.86", "C -0.99 5.74 11.66", "O -2.15 5.44 11.30", "C -0.73 6.18 13.05", "C -1.69 5.92 14.04", "C -1.44 6.29 15.36", "C -0.25 6.94 15.69", "C 0.70 7.22 14.70", "C 0.47 6.83 13.38", "H -2.61 5.41 13.76", "H -2.18 6.06 16.13", "H -0.06 7.24 16.73", "H 1.62 7.74 14.96", "H 1.22 7.00 12.61", "O 0.23 2.65 11.32", "C 1.43 2.73 11.65", "O 2.43 2.69 10.82", "C 1.81 2.86 13.09", "C 0.90 3.39 14.00", "C 1.23 3.50 15.35", "C 2.46 3.03 15.80", "C 3.37 2.49 14.89", "C 3.07 2.43 13.54", "H -0.07 3.73 13.64", "H 0.51 3.95 16.05", "H 2.72 3.09 16.86", "H 4.34 2.12 15.25", "H 3.80 2.05 12.81", "O 0.57 10.47 10.72", "C 1.51 9.80 11.28", "O 2.21 8.89 10.70", "C 1.78 10.05 12.72", "C 0.84 10.74 13.50", "C 1.08 10.91 14.86", "C 2.26 10.44 15.43", "C 3.21 9.78 14.65", "C 2.97 9.57 13.29", "H -0.07 11.12 13.03", "H 0.34 11.43 15.48", "H 2.45 10.59 16.50", "H 4.14 9.42 15.09", "H 3.69 9.04 12.67", "H 4.96 2.14 9.89", "H 3.55 4.84 9.88", "H 4.92 7.83 9.61"]}, "run_times": ["rev-vdW-DF2 relaxation of a molecule in VASP, with the learned potential PET-MAD-S choosing the steps (15 atoms): 346 s on 32 vCPUs (AMD EPYC).", "single points of a molecule in VASP, in rev-vdW-DF2, optB88-vdW, BEEF-vdW (15 atoms): 244 s on 32 vCPUs (AMD EPYC).", "single points of a molecule in VASP, in r²SCAN+rVV10 (15 atoms): 182 s on 32 vCPUs (AMD EPYC).", "search over packings with the learned potential PET-MAD-S and D3, 12 runs (85 to 108 atoms): 521 to 1,427 s each on 32 vCPUs (AMD EPYC, Intel Xeon).", "rev-vdW-DF2 relaxation in VASP, with the learned potential PET-MAD-S choosing the steps, 11 runs (52 to 108 atoms): 430 to 3,467 s each on 32 vCPUs (AMD EPYC, Intel Xeon).", "single points in VASP, in rev-vdW-DF2, optB88-vdW, BEEF-vdW, 4 runs (52 to 108 atoms): 632 to 2,656 s each on 32 vCPUs (AMD EPYC).", "single points in VASP, in r²SCAN+rVV10, 6 runs (26 to 108 atoms): 451 to 2,739 s each on 32 vCPUs (AMD EPYC).", "single points in VASP, in rev-vdW-DF2, with spin, 2 runs (97 to 108 atoms): 572 to 1,283 s each on 32 vCPUs (AMD EPYC).", "search over packings with the learned potential PET-MAD-S and D3, 6 runs (37 to 41 atoms): 195 to 551 s each on 16 vCPUs (AMD EPYC, Intel Xeon).", "rev-vdW-DF2 relaxation in VASP, with the learned potential PET-MAD-S choosing the steps, 5 runs (26 to 41 atoms): 251 to 3,480 s each on 16 vCPUs (AMD EPYC, Intel Xeon).", "single points in VASP, in rev-vdW-DF2, optB88-vdW, BEEF-vdW, 2 runs (26 to 41 atoms): 479 to 530 s each on 16 vCPUs (AMD EPYC).", "single points in VASP, in rev-vdW-DF2, with spin (41 atoms): 327 s on 16 vCPUs (AMD EPYC)."]}